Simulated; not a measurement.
{"step": "Si–O + a free H atom → Si• + H–O", "site": "one of the stack's own Si–O bonds", "place": "0.6 Å into the amorphous SiO₂ from interface 1, orthorhombic HfO₂(100) under amorphous SiO₂", "stack": "orthorhombic HfO₂(100) on amorphous SiO₂", "series": ["the reactions of one bond (at Si159–O196, one of the stack's own Si–O bonds) in a stack of orthorhombic HfO₂(100) on amorphous SiO₂, by the reagent"], "model": "The clean cell has 261 atoms and is 11.3 × 11.3 Å in the plane. It repeats 13 Å of orthorhombic HfO₂ and 13 Å of amorphous SiO₂, with no vacuum. The periodic stack has 13 Å of orthorhombic HfO₂(100), at its own lattice, and 13 Å of amorphous SiO₂, with two abrupt interfaces and no hydrogen. The crystal's longest axis is normal to the interfaces, so it is polarised along them, and not across them. The glass was melted and quenched between the crystal's faces, with springs to keep the crystal whole, on the learned potential NEP89, and then annealed on the learned potential PET-MAD, while a restraint kept the layers from polarising along the normal. This one was chosen from 8 that r²SCAN relaxed, by their energies, gaps, built-in fields and odd coordinations. r²SCAN aged it by keeping whichever of 210 local disturbances lowered it, and relaxed its atoms and its period. It is one model of many possible local structures.", "method": "Plane-wave PAW DFT, with waves that fade out about a cutoff of 510 eV and end at 561, the one k-point (¼, ¼, ¼) and 0.01 eV of Gaussian smearing. A model of springs sketched routes for this step, with its possible partners and the sides from which they meet. PET-MAD and another learned potential followed those, and proposed 3 routes. The meta-GGA r²SCAN took a single point at each one's top, and relaxed the ends of each, with all atoms free in a fixed lattice.", "no_result": "No barrier could be calculated, as no route that was tried had both two stable ends and a converged band.", "each_route_in_r²SCAN": ["Its start had the H atom bonded to the stack, and not free and its end relaxed to the start's bonds, or most of the way.", "Its start had the H atom bonded to the stack, and not free.", "Its end relaxed to the start's bonds, or most of the way."], "what_one_route's_ends_relaxed_to_in_r²SCAN": {"start": [{"atom": "H262", "bonds_angstrom": {"Hf44": 2.123, "Hf48": 2.285}, "bond_angles_degrees": [131.6]}, {"atom": "Si159", "bonds_angstrom": {"O138": 1.6, "O135": 1.601, "O237": 1.623, "O196": 1.692}, "bond_angles_degrees": [93.9, 99.7, 105.5, 113.6, 118.8, 124.1]}, {"atom": "O196", "bonds_angstrom": {"Si159": 1.692, "Hf43": 2.083, "Hf50": 2.103}, "bond_angles_degrees": [95.3, 110.0, 145.2]}], "end": [{"atom": "H262", "bonds_angstrom": {"O145": 0.975}}, {"atom": "Si159", "bonds_angstrom": {"O135": 1.597, "O138": 1.599, "O237": 1.637, "O196": 1.687}, "bond_angles_degrees": [94.7, 100.0, 104.5, 111.7, 121.0, 123.2]}, {"atom": "O196", "bonds_angstrom": {"Si159": 1.687, "Hf43": 2.103, "Hf50": 2.123}, "bond_angles_degrees": [94.6, 108.8, 146.6]}]}, "run_times": ["r²SCAN relaxation (261 atoms): 95 s on 16 vCPUs (AMD EPYC).", "r²SCAN single point with a search for lower states in the DFT code (261 atoms): 261 s on 16 vCPUs (AMD EPYC).", "sketches of the reaction's routes from a model of springs: 5 s on 2 vCPUs (Intel Xeon).", "searches for saddles and their ends with a learned potential, and not DFT (262 atoms): 91 s on one shared H100.", "r²SCAN single point, 3 runs (262 atoms): 152 to 440 s each on 16 vCPUs (AMD EPYC, Intel Xeon).", "r²SCAN relaxation of a reaction's end in the DFT code, 2 runs (262 atoms): 356 to 473 s each on 16 vCPUs (AMD EPYC).", "search of the reaction's routes with the learned potential PET-MAD (262 atoms): 1,189 s on 16 vCPUs (AMD EPYC).", "r²SCAN relaxation of a reaction's end in the DFT code, 4 runs (262 atoms): 23 to 36 s each on one H100."]}